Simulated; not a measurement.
{"formula": "RbPb2Cl5", "space_group": "P2_1/c", "property": "relaxed structure and ground state", "method": {"name": "r²SCAN", "program": "dft", "spin_orbit_shift_from": {"band gap": "r²SCAN+SOC", "formation energy": "r²SCAN+SOC"}, "in_general": "The crystal is relaxed with density functional theory in a plane-wave PAW code, using r²SCAN, a meta-GGA functional, with spin. DFT starts from a learned potential's guess (PET-MAD or PET-OMat) where that lies near the starting structure, and from the starting structure too where the guess goes far. A few collinear magnetic orders are tried wherever a moment survives, and the relaxation keeps the starting symmetry unless such an order lowers it. All this is at 0 K, for perfectly ordered crystals, without zero-point energy, spin–orbit coupling, a Hubbard U or long-range dispersion forces.", "caveats": ["The edges weren't searched for, so the gap with spin–orbit coupling may be narrower."]}, "values": {"volume_Å3_per_atom": 28.68, "density_g_per_cm3": 4.9, "formation_energy_eV_per_atom": -1.637, "cohesive_energy_eV_per_atom": 3.25, "band_gap_eV": 4.08, "least_direct_gap_eV": 4.22, "formation_energy_with_spin_orbit_eV_per_atom": -1.556, "band_gap_with_spin_orbit_eV": 3.46, "magnetic_order": "none"}, "structure": {"cell": {"a": 9.016, "b": 8.065, "c": 12.62, "beta": 90.17}, "sites": [["Rb", "4e", 0.0105, 0.0574, 0.3317], ["Pb", "4e", 0.2479, 0.5634, 0.4948], ["Pb", "4e", 0.4906, -0.0018, 0.6744], ["Cl", "4e", 0.0399, 0.179, 0.0742], ["Cl", "4e", 0.2735, 0.1487, 0.8111], ["Cl", "4e", 0.272, 0.6861, 0.7188], ["Cl", "4e", 0.285, 0.5442, 0.9979], ["Cl", "4e", 0.4574, 0.1653, 0.099]], "relaxed_in": "r²SCAN", "starting_structure": "a guess, made by putting other elements into another crystal's structure, and relaxing or resizing it with learned potentials", "before_relaxation": {"space_group": "P2_1/c", "cell": {"a": 9.014, "b": 8.106, "c": 12.666, "beta": 90.12}, "sites": [["Rb", "4e", 0.0114, 0.0579, 0.3317], ["Pb", "4e", 0.2475, 0.5637, 0.4949], ["Pb", "4e", 0.4895, 0.0015, 0.6751], ["Cl", "4e", 0.0392, 0.1801, 0.0738], ["Cl", "4e", 0.2688, 0.1462, 0.8108], ["Cl", "4e", 0.2717, 0.6862, 0.7178], ["Cl", "4e", 0.2874, 0.5456, 0.9974], ["Cl", "4e", 0.4582, 0.1634, 0.1008]]}}, "notes_on_the_results": {"notes": ["Relaxed RbPb₂Cl₅: space group P2_1/c, 32 atoms in the primitive cell, 28.68 Å³ per atom, 4.90 g/cm³", "Neighbours: Rb has 9 Cl at 3.31 to 3.74 Å. Pb1 has 7 Cl at 2.89 to 3.18 Å. Pb2 has 7 Cl at 2.88 to 3.25 Å [1 more Cl at 3.54 Å]. Cl1 has 2 Pb at 2.89 Å (105° apart) and 3 Rb (1 at 3.31, 1 at 3.41 and 1 at 3.74 Å). Cl2 has 2 Pb at 2.88 and 2.89 Å (107° apart) and 2 Rb at 3.36 and 3.54 Å. Cl3 has 3 Pb (1 at 2.95, 1 at 3.00 and 1 at 3.25 Å) and 2 Rb at 3.34 and 3.39 Å. Cl4 has 3 Pb (1 at 2.91, 1 at 3.00 and 1 at 3.18 Å) and 2 Rb at 3.34 and 3.43 Å. Cl5 has 4 Pb at 2.89 to 3.18 Å.", "Formation energy: −1.637 eV per atom, from bcc Rb (space group Im-3m), fcc Pb (space group Fm-3m) and Cl₂ molecules.", "Magnetism: no moments survive from a start with parallel spins.", "Band gap (r²SCAN): 4.08 eV, indirect, from Γ to a point near k = (0.07, 0.4, 0.38). The least direct gap is 4.22 eV, at a point near k = (0.07, 0.3, 0.21). Here k is in the reciprocal axes of the conventional cell.", "Band gap in r²SCAN, with spin–orbit coupling: 3.46 eV, against 4.08 eV without it. The edges weren't searched for, so the gap with it may be narrower. With it the least direct gap is 3.55 eV.", "In r²SCAN the coupling raises the formation energy by 0.081 eV per atom, to −1.556."]}, "run_times": {"this_calculation": ["The learned potential PET-MAD, first guess at the structure, which DFT may not use (32 atoms): 14 s on 4 vCPUs (AMD EPYC).", "r²SCAN single point (32 atoms, 12 k-points, spin-polarised): 25 s on 16 vCPUs (Intel Xeon).", "r²SCAN single point (32 atoms, 8 k-points): 19 s on 4 vCPUs (AMD EPYC).", "r²SCAN relaxation, 2 runs (32 atoms): 11 s (12 k-points, 5 steps) and 36 s (48 k-points, 2 steps) on 16 vCPUs.", "r²SCAN single point with band energies, 4 runs (32 atoms, 12 k-points): from 12 s (bands at 21 k-points) to 42 s (bands at 81 k-points) on 16 vCPUs, summing to 99 s.", "r²SCAN+SOC single point with band energies (32 atoms, 8 k-points, bands at 16 k-points): 1.8 min on 16 vCPUs (Intel Xeon).", "Together these used 76 vCPU-minutes."]}}